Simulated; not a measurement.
{"material": "I4₁/amd YSi₂(001) on R-3 CaSnO₃(0001)", "family": "metals on semiconductors and insulators", "design": {"substrate": "CaSnO3 R-3", "film": "YSi2", "fit": 1}, "method": "One abrupt interface between two stoichiometric slabs in vacuum, at 0 K, with the film strained to the substrate. Each crystal was relaxed beforehand in r²SCAN+rVV10 in VASP. The learned potential PET-MAD ranked its faces and endings, and with D3 chose the arrangement, and but for a ferromagnet set the film's thinning and inner displacements and each slab's far face, which DFT holds as they are. r²SCAN+rVV10 in our DFT code (PAW, 480 eV, dipole correction) relaxed up to 6 Å on each side of the interface, and the same atoms of each slab alone, for up to three pairs of endings. The values are those of the pair with the highest work of separation less what its two cuts cost in the potential. Band edges are those of the unstrained bulk crystals in HSE06, plus any spin–orbit shift from r²SCAN in VASP, lined up by the atoms' potentials in each slab's middle, and followed to the interface along any field there.", "check_against_measurements": {"summary": "The barriers were compared with published measurements on 249 pairs, whatever face was measured and with a pair's two barriers related by its measured gap, and were 0.45 eV off for electrons and 0.53 for holes (root mean square), with the largest misses on wide gaps. Their differences between two substrates under one metal beat predicting none, though for electrons only narrowly without the gaps of over 5 eV, but those between two metals on one substrate didn't: they were 0.44 eV off against 0.38, though 70% of those measured at 0.2 eV or more had the right sign. The works were compared with those of 62 pairs, mostly from liquid drops on ceramics or glass and then raised by 28% (the median by which the solid metals' calculated surface energies exceed their liquids' measured surface tensions), and were 0.76 J/m² too high on average, most of all on nitrides, SiC and diamond, and their differences were worse than predicting none (1.04 against 0.54 J/m²). The dipole is unchecked. Where two metals' barriers were calculated to differ by 0.65 eV or more, the measured difference was typically a third of that, so a ranking of metals is the calculation's, and may not hold in real contacts. The 25 electron barriers that were calculated at 0.6 eV or less, with 1.5 eV or more for holes, were 0.5 eV too low on average. About a fifth of the library was added after this comparison: most of its magnets, ordered alloys and semimetals, every crystal of over 24 atoms, and those with Pr, Nd or a noble gas. Eleven electron barriers with those metals, seven of them Cr's, were then 0.77 eV off, or 0.43 without Cr on BN, which was 2.2 eV too low. Three more were stopped unfinished.", "properties": {"electron barrier": {"bar": "missed, with an error in a change of substrate of 0.63 eV, against a bar of 0.40 and 1.31 for predicting no change", "least_change_taken_as_resolved": "0.65 eV"}, "hole barrier": {"bar": "missed, with an error in a change of substrate of 0.80 eV, against a bar of 0.40 and 1.71 for predicting no change", "least_change_taken_as_resolved": "0.8 eV"}}, "failed": {"a barrier's change between two metals on one substrate": "an error of 0.44 eV, against a bar of 0.40 and 0.38 for predicting no change", "work of separation": "an error in a change of 1.04 J/m², against a bar of 0.45 and 0.54 for predicting no change"}}, "known_limit": "Against measurements of liquid metals on crystals with a gap, this method's works of separation did worse than predicting no change. They are those of ideal, clean faces, and can be many times the measured ones, above all on diamond, SiC and nitrides. Our DFT code often warns that a k-mesh, which is shifted off Γ, lacks the crystal's symmetry. For 107 bulk crystals with that warning, the HSE06 gaps were within 0.1 eV of VASP's. Its effect on the slabs is untested.", "warnings": ["Nothing tests whether the two crystals would react, or whether this interface could be grown. Other faces, endings or oxygen contents can give very different values."], "caution": "Some of these results are doubtful; see the notes after them.", "substrate": {"formula": "CaSnO3", "space_group": "R-3", "lattice_lengths_A": [5.504, 5.504, 15.254], "face": "(0001)", "cells_in_the_ending": 1, "outer_planes_before_relaxing": "Ca, O₃ at 0.9 Å, Sn at 1.9 Å, Sn at 2.3 Å", "hse06_gap_eV": 4.8, "spin_orbit_coupling_included": true, "bare_ionisation_energy_eV": 5.34, "bare_electron_affinity_eV": 0.54}, "film": {"formula": "YSi2", "space_group": "I4_1/amd", "lattice_lengths_A": [3.953, 3.953, 14.593], "face": "(001)", "cells_in_the_ending": 1, "outer_planes_before_relaxing": "Si, Y at 1.2 Å, Si at 2.4 Å", "bare_work_function_eV": 4.57}, "fit": "5 cells of YSi₂(001) on 3 of CaSnO₃(0001), with [1-10] along [1-210], in 78.7 Å² and 180 atoms; the film is strained by +2.3% and −1.6% in the plane and −0.4% along its normal", "values": {"electron_barrier_eV": 1.83, "hole_barrier_eV": 2.97, "work_of_separation_J_per_m2": 0.66, "shortest_distance_across_A": 1.69, "interface_dipole_eV": 2.21}, "standard_errors": {}, "definitions": {"electron_barrier_eV": "The substrate's conduction edge less the Fermi level.", "hole_barrier_eV": "The Fermi level less the substrate's valence edge.", "work_of_separation_J_per_m2": "The energy to part the interface into two relaxed slabs, with the film still strained.", "shortest_distance_across_A": "The shortest distance between an atom of the substrate and one of the film.", "interface_dipole_eV": "How far joining raises the film's levels against the substrate's, from where a common vacuum level puts them."}, "search": ["the learned potential PET-MAD, with D3's dispersion, relaxed 32 placings, and has a work of separation of 0.63 J/m² for this one", "CaSnO₃ ends, before relaxing and in one cell of its face, in Ca, O₃ at 0.9 Å, Sn at 1.9 Å, Sn at 2.3 Å", "YSi₂ ends, before relaxing and in one cell of its face, in Si, Y at 1.2 Å, Si at 2.4 Å"], "other_endings": [], "bonding": "shortest distance across 1.69 Å (Si–O, the film's atom first); contacts within 1.17 times their covalent radii and 0.7 Å of both atoms' shortest: Si–O 1.3 per nm² at 1.69 Å, Si–Ca 5.1 per nm² at 2.92–3.27 Å, Y–Ca 1.3 per nm² at 3.62 Å", "structure": {"cell_A": [[5.504, 0.0, 0.0], [-2.752, 14.299, 0.0], [0.0, 0.0, 48.0]], "symbols": "Ca O O O Sn Sn O O O Ca Ca O O O Sn Sn O O O Ca Ca O O O Sn Sn O O O Ca Ca O O O Sn Sn O O O Ca Ca O O O Sn Sn O O O Ca Ca O O O Sn Sn O O O Ca Ca O O O Sn Sn O O O Ca Ca O O O Sn Sn O O O Ca Ca O O O Sn Sn O O O Ca Ca O O O Sn Sn O O O Ca Ca O O O Sn Sn O O O Ca Ca O O O Sn Sn O O O Ca Si Y Si Si Y Si Si Y Si Si Y Si Si Y Si Si Y Si Si Y Si Si Y Si Si Y Si Si Y Si Si Y Si Si Y Si Si Y Si Si Y Si Si Y Si Si Y Si Si Y Si Si Y Si Si Y Si Si Y Si", "substrate_atoms": 120, "positions_from_the_learned_potential_A": [[-2.75, 14.3, 6.8], [1.07, 1.77, 7.47], [3.43, 0.04, 7.46], [3.75, 2.96, 7.47], [0.0, 3.18, 8.49], [2.75, 1.59, 8.7], [1.66, 3.0, 9.77], [-0.67, 4.7, 9.77], [4.53, 1.83, 9.77], [-2.75, 14.3, 10.72], [-0.0, 3.18, 11.6], [3.88, 0.17, 12.54], [3.42, 3.27, 12.54], [0.96, 1.32, 12.54], [2.75, 1.59, 13.51], [0.0, 0.0, 13.89], [4.38, 1.42, 14.86], [2.09, 3.08, 14.86], [1.79, 0.26, 14.86], [-0.0, 3.18, 15.8], [2.75, 1.59, 16.68], [3.88, 3.35, 17.62], [0.67, 1.68, 17.62], [0.96, 4.5, 17.62], [2.75, 4.77, 18.6], [0.0, 3.18, 18.98], [4.38, 4.6, 19.95], [4.84, 1.5, 19.95], [1.79, 3.44, 19.95], [2.75, 1.58, 20.86], [2.74, 14.29, 21.76], [1.04, 1.79, 22.67], [3.4, 0.09, 22.67], [3.69, 2.92, 22.66], [-0.08, 3.16, 23.77], [2.68, 1.57, 23.96], [1.55, 2.92, 25.01], [-0.87, 4.68, 24.96], [4.38, 1.88, 25.03], [2.74, 4.43, 25.99], [2.75, 4.77, 6.8], [3.82, 6.53, 7.47], [0.68, 4.81, 7.46], [1.0, 7.72, 7.47], [2.75, 7.94, 8.49], [0.0, 6.35, 8.7], [-1.1, 7.77, 9.77], [2.08, 9.46, 9.77], [1.77, 6.6, 9.77], [2.75, 4.76, 10.72], [2.75, 7.94, 11.6], [1.12, 4.94, 12.54], [0.67, 8.04, 12.54], [3.71, 6.09, 12.54], [-0.0, 6.36, 13.51], [2.75, 4.77, 13.89], [1.63, 6.18, 14.86], [-0.67, 7.85, 14.86], [-0.96, 5.03, 14.86], [2.75, 7.94, 15.8], [-0.0, 6.36, 16.68], [1.12, 8.11, 17.62], [3.42, 6.45, 17.62], [3.71, 9.27, 17.62], [-0.0, 9.53, 18.6], [2.75, 7.94, 18.98], [1.63, 9.36, 19.95], [2.09, 6.26, 19.95], [-0.96, 8.21, 19.95], [-0.02, 6.34, 20.88], [2.72, 4.75, 21.78], [3.82, 6.57, 22.7], [0.67, 4.88, 22.79], [0.99, 7.66, 22.94], [2.82, 8.07, 23.7], [-0.11, 6.31, 24.09], [-1.18, 7.75, 25.04], [2.08, 9.51, 24.96], [1.38, 6.41, 25.63], [0.02, 9.52, 25.76], [0.0, 9.53, 6.8], [1.07, 11.3, 7.47], [3.43, 9.57, 7.46], [-1.75, 12.49, 7.47], [0.0, 12.71, 8.49], [2.75, 11.12, 8.7], [1.66, 12.53, 9.77], [-0.67, 14.23, 9.77], [-0.98, 11.36, 9.77], [0.0, 9.53, 10.72], [-0.0, 12.71, 11.6], [-1.63, 9.7, 12.54], [-2.09, 12.8, 12.54], [0.96, 10.86, 12.54], [2.75, 11.12, 13.51], [0.0, 9.53, 13.89], [-1.12, 10.95, 14.86], [2.09, 12.62, 14.86], [1.79, 9.8, 14.86], [-0.0, 12.71, 15.8], [2.75, 11.12, 16.68], [-1.63, 12.88, 17.62], [0.67, 11.22, 17.62], [0.96, 14.03, 17.62], [2.75, 14.3, 18.6], [0.0, 12.71, 18.98], [-1.12, 14.13, 19.95], [-0.67, 11.03, 19.95], [1.79, 12.97, 19.95], [2.77, 11.15, 20.86], [0.04, 9.56, 21.76], [1.14, 11.31, 22.67], [3.44, 9.65, 22.63], [-1.74, 12.47, 22.65], [0.02, 12.72, 23.75], [2.77, 11.19, 23.98], [1.72, 12.6, 24.95], [-0.72, 14.23, 24.96], [-0.94, 11.28, 24.93], [-0.01, 0.11, 25.71], [-1.87, 12.33, 41.2], [0.89, 0.9, 40.11], [-1.86, 12.34, 38.92], [-0.49, 13.77, 37.68], [2.26, 13.77, 36.49], [-0.49, 13.77, 35.37], [0.88, 0.9, 34.13], [-1.89, 12.33, 33.03], [0.9, 0.93, 31.84], [2.22, 13.8, 30.71], [-0.55, 13.75, 29.44], [2.18, 13.71, 28.48], [3.64, 6.62, 41.2], [3.64, 9.48, 40.11], [3.64, 6.62, 38.92], [-0.49, 8.05, 37.68], [2.26, 8.05, 36.49], [-0.49, 8.05, 35.37], [3.64, 9.48, 34.13], [3.66, 6.61, 32.98], [3.57, 9.39, 31.82], [2.29, 8.03, 30.39], [-0.44, 8.07, 29.4], [1.09, 6.74, 27.26], [0.88, 9.48, 41.2], [0.89, 12.34, 40.11], [0.89, 9.48, 38.92], [2.26, 10.91, 37.68], [-0.49, 10.91, 36.49], [2.26, 10.91, 35.37], [0.88, 12.34, 34.13], [0.87, 9.45, 33.01], [0.84, 12.32, 31.85], [-0.57, 10.88, 30.68], [2.2, 10.96, 29.51], [-0.58, 10.85, 28.41], [3.64, 0.9, 41.2], [3.64, 3.76, 40.11], [3.64, 0.9, 38.92], [5.01, 2.33, 37.68], [2.26, 2.33, 36.49], [5.01, 2.33, 35.37], [3.64, 3.76, 34.13], [3.64, 0.92, 33.03], [3.7, 3.79, 31.8], [2.3, 2.33, 30.62], [5.03, 2.31, 29.41], [2.25, 2.28, 28.32], [0.88, 3.76, 41.2], [0.89, 6.62, 40.11], [0.89, 3.76, 38.92], [2.26, 5.19, 37.68], [-0.49, 5.19, 36.49], [2.26, 5.19, 35.37], [0.88, 6.62, 34.13], [0.91, 3.78, 32.99], [0.94, 6.67, 31.77], [-0.41, 5.21, 30.53], [2.33, 5.12, 29.5], [-0.48, 5.16, 28.19]], "relaxed_positions_A": [[-2.75, 14.3, 6.8], [1.07, 1.77, 7.47], [3.43, 0.04, 7.46], [3.75, 2.96, 7.47], [0.0, 3.18, 8.49], [2.75, 1.59, 8.7], [1.66, 3.0, 9.77], [-0.67, 4.7, 9.77], [4.53, 1.83, 9.77], [-2.75, 14.3, 10.72], [0.0, 3.18, 11.6], [3.88, 0.17, 12.54], [3.42, 3.27, 12.54], [0.96, 1.32, 12.54], [2.75, 1.59, 13.51], [0.0, 0.0, 13.89], [4.38, 1.42, 14.86], [2.09, 3.08, 14.86], [1.79, 0.26, 14.86], [0.0, 3.18, 15.8], [2.75, 1.59, 16.68], [3.88, 3.35, 17.62], [0.67, 1.68, 17.62], [0.96, 4.5, 17.62], [2.75, 4.77, 18.6], [0.0, 3.18, 18.98], [4.38, 4.6, 19.95], [4.84, 1.5, 19.95], [1.79, 3.44, 19.95], [2.75, 1.58, 20.86], [2.74, 14.29, 21.76], [1.05, 1.79, 22.66], [3.4, 0.08, 22.66], [3.7, 2.92, 22.65], [-0.07, 3.15, 23.76], [2.69, 1.57, 23.95], [1.58, 2.94, 24.99], [-0.88, 4.68, 24.95], [4.4, 1.86, 25.01], [2.75, 4.42, 26.0], [2.75, 4.77, 6.8], [3.82, 6.53, 7.47], [0.68, 4.81, 7.46], [1.0, 7.72, 7.47], [2.75, 7.94, 8.49], [0.0, 6.35, 8.7], [-1.1, 7.77, 9.77], [2.08, 9.46, 9.77], [1.77, 6.6, 9.77], [2.75, 4.76, 10.72], [2.75, 7.94, 11.6], [1.12, 4.94, 12.54], [0.67, 8.04, 12.54], [3.71, 6.09, 12.54], [0.0, 6.36, 13.51], [2.75, 4.77, 13.89], [1.63, 6.18, 14.86], [-0.67, 7.85, 14.86], [-0.96, 5.03, 14.86], [2.75, 7.94, 15.8], [0.0, 6.36, 16.68], [1.12, 8.11, 17.62], [3.42, 6.45, 17.62], [3.71, 9.27, 17.62], [0.0, 9.53, 18.6], [2.75, 7.94, 18.98], [1.63, 9.36, 19.95], [2.09, 6.26, 19.95], [-0.96, 8.21, 19.95], [-0.02, 6.34, 20.88], [2.72, 4.75, 21.78], [3.82, 6.57, 22.71], [0.67, 4.88, 22.79], [0.99, 7.65, 22.93], [2.82, 8.07, 23.7], [-0.11, 6.31, 24.08], [-1.17, 7.76, 25.03], [2.06, 9.51, 24.95], [1.4, 6.41, 25.64], [0.02, 9.53, 25.78], [0.0, 9.53, 6.8], [1.07, 11.3, 7.47], [3.43, 9.57, 7.46], [-1.75, 12.49, 7.47], [0.0, 12.71, 8.49], [2.75, 11.12, 8.7], [1.66, 12.53, 9.77], [-0.67, 14.23, 9.77], [-0.98, 11.36, 9.77], [0.0, 9.53, 10.72], [0.0, 12.71, 11.6], [-1.63, 9.7, 12.54], [-2.09, 12.8, 12.54], [0.96, 10.86, 12.54], [2.75, 11.12, 13.51], [0.0, 9.53, 13.89], [-1.12, 10.95, 14.86], [2.09, 12.62, 14.86], [1.79, 9.8, 14.86], [0.0, 12.71, 15.8], [2.75, 11.12, 16.68], [-1.63, 12.88, 17.62], [0.67, 11.22, 17.62], [0.96, 14.03, 17.62], [2.75, 14.3, 18.6], [0.0, 12.71, 18.98], [-1.12, 14.13, 19.95], [-0.67, 11.03, 19.95], [1.79, 12.97, 19.95], [2.77, 11.14, 20.85], [0.04, 9.56, 21.77], [1.14, 11.32, 22.66], [3.44, 9.64, 22.62], [-1.74, 12.46, 22.65], [0.02, 12.71, 23.75], [2.77, 11.18, 23.97], [1.72, 12.6, 24.95], [-0.73, 14.23, 24.94], [-0.94, 11.28, 24.91], [-0.01, 0.09, 25.72], [-1.87, 12.35, 41.19], [0.88, 0.91, 40.1], [-1.87, 12.35, 38.9], [-0.5, 13.79, 37.66], [2.25, 13.78, 36.47], [-0.5, 13.78, 35.36], [0.88, 0.91, 34.11], [-1.9, 12.33, 33.03], [0.9, 0.93, 31.83], [2.21, 13.79, 30.73], [-0.56, 13.75, 29.52], [2.16, 13.72, 28.5], [3.63, 6.63, 41.19], [3.63, 9.49, 40.1], [3.64, 6.63, 38.9], [-0.5, 8.07, 37.66], [2.25, 8.06, 36.47], [-0.5, 8.06, 35.36], [3.63, 9.49, 34.11], [3.65, 6.62, 32.95], [3.55, 9.38, 31.81], [2.26, 8.04, 30.36], [-0.48, 8.06, 29.43], [1.16, 6.76, 27.27], [0.88, 9.49, 41.19], [0.88, 12.35, 40.1], [0.88, 9.49, 38.9], [2.25, 10.93, 37.66], [-0.5, 10.92, 36.47], [2.25, 10.92, 35.36], [0.88, 12.35, 34.11], [0.86, 9.46, 33.0], [0.82, 12.3, 31.84], [-0.57, 10.84, 30.69], [2.2, 10.98, 29.56], [-0.59, 10.9, 28.42], [3.63, 0.91, 41.19], [3.63, 3.77, 40.1], [3.64, 0.91, 38.9], [5.01, 2.35, 37.66], [2.25, 2.35, 36.47], [5.01, 2.34, 35.36], [3.63, 3.77, 34.11], [3.63, 0.92, 33.04], [3.71, 3.8, 31.8], [2.3, 2.35, 30.64], [5.01, 2.3, 29.47], [2.25, 2.26, 28.37], [0.88, 3.77, 41.19], [0.88, 6.63, 40.1], [0.88, 3.77, 38.9], [2.25, 5.21, 37.66], [-0.5, 5.2, 36.47], [2.25, 5.2, 35.36], [0.88, 6.63, 34.11], [0.91, 3.79, 32.99], [0.93, 6.68, 31.76], [-0.42, 5.22, 30.53], [2.31, 5.1, 29.54], [-0.46, 5.2, 28.2]], "largest_force_eV_per_A": 0.077}, "notes_on_the_results": {"warnings": ["The interface has rearranged, moving an atom of Si in YSi₂ by 1.9 Å. The work includes that, and another search could end elsewhere."]}, "run_times": ["structure search with the learned potential PET-MAD and D3 (180 atoms): 651 s on 16 vCPUs (AMD EPYC).", "r²SCAN+rVV10 potentials and edges of a bulk crystal in our DFT code (10 atoms): 6 s on 16 vCPUs (AMD EPYC).", "HSE06 band edges of a bulk crystal in our DFT code (10 atoms): 25 s on 16 vCPUs (Intel Xeon).", "r²SCAN+rVV10 relaxation of a slab in our DFT code, 3 runs (60 to 180 atoms): 117 to 587 s each on 16 vCPUs (AMD EPYC, Intel Xeon).", "r²SCAN+rVV10 single point of a slab in our DFT code, 3 runs (60 to 180 atoms): 24 to 304 s each on 16 vCPUs (AMD EPYC, Intel Xeon)."]}